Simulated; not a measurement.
{"title": "Ordered monolayers of R–SH (R = 1H,1H,2H,2H-perfluorodecyl) on bare Mo(110)", "method": "Plane-wave PAW DFT in VASP 6.6.1, at 0 K with no vibrations. rev-vdW-DF2 relaxed the structures, and r²SCAN+rVV10, optB88-vdW and BEEF-vdW are single points on those. The three vdW-DFs use VASP's recommended PAW datasets at 500 eV, and r²SCAN+rVV10 harder ones at 600 eV. The single points have real-space projectors, a dipole correction and on a metal a finer mesh of k-points than the relaxations. Smearing is Gaussian, of 0.15 eV on a metal and otherwise 0.03, and energies are extrapolated to none. At each density, rigid molecules with extended chains were packed from random starts, the learned potential PET-MAD-S with D3 relaxed and varied the best of those, and DFT relaxed the lowest few. The free molecule is the lowest of up to four conformers, with its chain extended.", "known_errors": "This kind of calculation missed our marks against measured monolayers, each of which was compared at its measured density, or else at the one with the lowest energy per molecule. For 33 layers the change of work function was off by 0.5 to 0.6 eV (69 to 87%, by the functional), mostly too negative, which is about as poor as guessing one value. Only 8 of those were measured from a clean face, and there rev-vdW-DF2 was off by 0.4 eV (56%). The tilts of 22 were off by 23° (109%), mostly too large. The thicknesses of 13 were off by 18%, and the densities of 18 by 19%, both mostly too small. The energies are unchecked. A second, harder search of 55 random layers found a packing over 0.1 eV lower for 3 of them, by up to 0.3 eV (16%). It moved their changes of work function, which depend strongly on the packing, by about 0.14 eV (12%) on average, and by up to 1.6 eV. Finer k-points moved 16 layers' energies by at most 0.02 eV (0.3% on average). The layer is a perfect crystal with at most three molecules in its cell, on a flat face. So small a cell can space the heads unevenly, which overstates a layer's crowding. A real layer has disordered chains, domains and pinholes, and may rebuild the face, as thiolates do on Cu, Ag and Au by binding adatoms. The search started from the stated form of the head, with acidic protons free to move, so another form may be lower. No barrier to forming the layer, or to its falling apart, was calculated. The energies leave out the entropy that a gas loses on binding, and any solvent, so they don't by themselves say which density forms. ", "face": {"name": "bare Mo(110)", "made": "The slab was cut from the bulk crystal, with 4 atomic layers. The lowest 2 are held at the bulk's places. It keeps the lattice constants of r²SCAN+rVV10, and was relaxed again in each layer's own cell."}, "molecule": {"formula": "C₁₀H₅F₁₇S", "smiles": "SCCC(F)(F)C(F)(F)C(F)(F)C(F)(F)C(F)(F)C(F)(F)C(F)(F)C(F)(F)F", "R": "1H,1H,2H,2H-perfluorodecyl"}, "equation": "R–SH → RS* + ½ H₂", "notation": "* marks what is on the face, and a negative energy is downhill from the clean face and the gas. A tilt is from the face's normal, and the thickness runs from the clean face's highest atom to each molecule's highest, both other than H, and is averaged over the cell's molecules. The change of work function is that of the vacuum level over the face, against that under the slab.", "layers": [{"molecules_per_nm²": 3.58, "area_per_molecule_Å²": 28.0, "molecules_in_the_cell": 1, "k_points": "8×8", "energy_of_the_equation_per_molecule_eV": {"rev-vdW-DF2": -3.07, "r²SCAN+rVV10": -3.38, "optB88-vdW": -3.48, "BEEF-vdW": -2.93}, "energy_per_area_in_rev-vdW-DF2_eV_per_nm²": -11.0, "change_of_work_function_eV": {"rev-vdW-DF2": -0.05, "r²SCAN+rVV10": -0.11, "optB88-vdW": 0.0, "BEEF-vdW": 0.12}, "work_function_of_the_clean_slab_eV": {"rev-vdW-DF2": 4.86, "r²SCAN+rVV10": 4.76, "optB88-vdW": 4.85, "BEEF-vdW": 4.79}, "tilt_of_each_tail_degrees": [27], "thickness_Å": 14.2, "gauche_bonds_within_the_cell's_tails": 0, "each_molecule's_bonds_to_the_face_Å": ["S–Mo 2.47, S–Mo 2.48, S–Mo 2.60"], "packings_relaxed_with_the_potential": 55, "DFT's_other_packings_above_it_eV_per_molecule": [0.02, 0.06]}, {"molecules_per_nm²": 2.86, "area_per_molecule_Å²": 34.9, "molecules_in_the_cell": 1, "k_points": "6×8", "energy_of_the_equation_per_molecule_eV": {"rev-vdW-DF2": -3.17, "r²SCAN+rVV10": -3.5, "optB88-vdW": -3.58, "BEEF-vdW": -3.06}, "energy_per_area_in_rev-vdW-DF2_eV_per_nm²": -9.1, "change_of_work_function_eV": {"rev-vdW-DF2": -0.16, "r²SCAN+rVV10": -0.22, "optB88-vdW": -0.14, "BEEF-vdW": -0.03}, "work_function_of_the_clean_slab_eV": {"rev-vdW-DF2": 4.85, "r²SCAN+rVV10": 4.76, "optB88-vdW": 4.84, "BEEF-vdW": 4.79}, "tilt_of_each_tail_degrees": [47], "thickness_Å": 12.1, "gauche_bonds_within_the_cell's_tails": 0, "each_molecule's_bonds_to_the_face_Å": ["S–Mo 2.44, S–Mo 2.48, S–Mo 2.49"], "packings_relaxed_with_the_potential": 59, "DFT's_other_packings_above_it_eV_per_molecule": [0.0, 0.0]}, {"molecules_per_nm²": 2.38, "area_per_molecule_Å²": 41.9, "molecules_in_the_cell": 1, "k_points": "5×8", "energy_of_the_equation_per_molecule_eV": {"rev-vdW-DF2": -3.18, "r²SCAN+rVV10": -3.48, "optB88-vdW": -3.55, "BEEF-vdW": -3.06}, "energy_per_area_in_rev-vdW-DF2_eV_per_nm²": -7.6, "change_of_work_function_eV": {"rev-vdW-DF2": -0.01, "r²SCAN+rVV10": -0.08, "optB88-vdW": 0.01, "BEEF-vdW": 0.11}, "work_function_of_the_clean_slab_eV": {"rev-vdW-DF2": 4.83, "r²SCAN+rVV10": 4.76, "optB88-vdW": 4.85, "BEEF-vdW": 4.79}, "tilt_of_each_tail_degrees": [55], "thickness_Å": 11.1, "gauche_bonds_within_the_cell's_tails": 0, "each_molecule's_bonds_to_the_face_Å": ["S–Mo 2.44, S–Mo 2.45, S–Mo 2.48"], "packings_relaxed_with_the_potential": 78, "DFT's_other_packings_above_it_eV_per_molecule": [0.01, 0.1]}], "between_the_densities": {"molecules_per_nm²_with_the_lowest_energy_per_molecule": {"rev-vdW-DF2": 2.38, "r²SCAN+rVV10": 2.86, "optB88-vdW": 2.86, "BEEF-vdW": 2.86}, "one_density_is_within_0.05_eV_of_the_lowest_in_every_method": true, "energy_of_each_added_molecule_eV": {"from 2.38 to 2.86 per nm²": {"rev-vdW-DF2": -3.1, "r²SCAN+rVV10": -3.6, "optB88-vdW": -3.7, "BEEF-vdW": -3.1}, "from 2.86 to 3.58 per nm²": {"rev-vdW-DF2": -2.7, "r²SCAN+rVV10": -2.9, "optB88-vdW": -3.1, "BEEF-vdW": -2.4}}, "note": "An added molecule's energy is a small difference between two layers, which magnifies their errors several times."}, "structure_of_one_layer": {"molecules_per_nm²": 3.58, "cell_Å": [[-5.446, 0.0, 0.0], [-0.908, -5.134, 0.0], [0.0, 0.0, 42.0]], "atoms_Å": ["Mo -3.63 -1.28 1.00 held", "Mo -2.72 0.00 3.22 held", "Mo -2.72 -3.88 5.45", "Mo -1.79 -2.57 7.64", "Mo -0.91 -1.28 1.00 held", "Mo 0.00 0.00 3.22 held", "Mo -5.43 -3.84 5.44", "Mo -4.51 -2.61 7.58", "Mo -2.72 -3.85 1.00 held", "Mo -1.82 -2.57 3.22 held", "Mo -0.91 -1.28 5.46", "Mo 0.01 0.01 7.65", "Mo -5.45 -3.85 1.00 held", "Mo -4.54 -2.57 3.22 held", "Mo -3.63 -1.28 5.48", "Mo -2.77 0.02 7.64", "S -1.28 -1.02 9.50", "C -2.58 -0.21 10.59", "C -1.92 0.59 11.70", "C -2.99 1.24 12.57", "F -3.99 0.32 12.86", "F -3.61 2.27 11.88", "C -2.44 1.80 13.92", "F -1.56 2.81 13.60", "F -1.73 0.79 14.52", "C -3.50 2.34 14.94", "F -4.18 3.37 14.35", "F -4.37 1.33 15.22", "C -2.90 2.84 16.31", "F -2.01 3.84 16.05", "F -2.24 1.80 16.89", "C -3.98 3.38 17.32", "F -4.62 4.44 16.76", "F -4.89 2.39 17.55", "C -3.39 3.83 18.71", "F -2.77 2.77 19.29", "F -2.46 4.82 18.49", "C -4.45 4.39 19.72", "F -5.40 3.43 19.95", "F -5.06 5.48 19.18", "C -3.88 4.82 21.11", "F -2.94 5.78 20.97", "F -4.90 5.31 21.85", "F -3.35 3.76 21.76", "H -3.19 -1.05 10.98", "H -3.24 0.44 9.98", "H -1.28 1.39 11.29", "H -1.30 -0.06 12.33"]}, "run_times": ["rev-vdW-DF2 relaxation of a molecule in VASP, with the learned potential PET-MAD-S choosing the steps, 2 runs (33 atoms): 560 to 885 s each on 32 vCPUs (AMD EPYC).", "single points of a molecule in VASP, in rev-vdW-DF2, optB88-vdW, BEEF-vdW (33 atoms): 979 s on 32 vCPUs (AMD EPYC).", "single points of a molecule in VASP, in r²SCAN+rVV10 (33 atoms): 434 s on 32 vCPUs (AMD EPYC).", "rev-vdW-DF2 relaxation of a molecule in VASP, with the learned potential PET-MAD-S choosing the steps (2 atoms): 160 s on 8 vCPUs (AMD EPYC).", "single points of a molecule in VASP, in rev-vdW-DF2, optB88-vdW, BEEF-vdW (2 atoms): 206 s on 8 vCPUs (AMD EPYC).", "single points of a molecule in VASP, in r²SCAN+rVV10 (2 atoms): 183 s on 8 vCPUs (AMD EPYC).", "search over packings with the learned potential PET-MAD-S and D3, 3 runs (48 to 56 atoms): 220 to 278 s each on 16 vCPUs (AMD EPYC).", "rev-vdW-DF2 relaxation in VASP, with the learned potential PET-MAD-S choosing the steps, 12 runs (16 to 48 atoms): 1,084 to 7,855 s each on 16 vCPUs (AMD EPYC, Intel Xeon).", "single points in VASP, in rev-vdW-DF2, optB88-vdW, BEEF-vdW, 8 runs (16 to 48 atoms): 2,645 to 4,891 s each on 16 vCPUs (AMD EPYC, Intel Xeon).", "single points in VASP, in r²SCAN+rVV10, 6 runs (16 to 56 atoms): 1,852 to 8,698 s each on 32 vCPUs (AMD EPYC, Intel Xeon).", "single points in VASP, in rev-vdW-DF2, with spin (48 atoms): 1,555 s on 16 vCPUs (AMD EPYC).", "rev-vdW-DF2 relaxation in VASP, with the learned potential PET-MAD-S choosing the steps, 6 runs (52 to 56 atoms): 3,790 to 9,700 s each on 32 vCPUs (AMD EPYC).", "single points in VASP, in rev-vdW-DF2, optB88-vdW, BEEF-vdW, 4 runs (52 to 56 atoms): 2,571 to 3,554 s each on 32 vCPUs (AMD EPYC).", "single points in VASP, in rev-vdW-DF2, with spin, 2 runs (52 to 56 atoms): 942 to 1,357 s each on 32 vCPUs (AMD EPYC)."]}